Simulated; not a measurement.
{"series": "Nb clusters on bare Si(100), with buckled dimers (p(2×2))", "what_changes": "the number of atoms", "about": "These values are gathered from the members' own records, and the series may have further members that aren't given here. A pair of members is compared in the methods that have both. The methods disagree on it if two put it in opposite orders, each by more than any stated margin, and it's otherwise too close to tell if one is within that margin. Signs are counted likewise. A percentage is null where the mean size is within the margin. Agreement between methods doesn't show that they're right.", "quantities": [{"quantity": "binding of the last atom, against a lone adatom, in eV", "methods_and_checks": ["Slab DFT in our DFT code, on the lowest flat and heaped clusters that a search with learned potentials and DFT found. Each semilocal method relaxed those, and any hybrid's or VASP's values are single points. A positive binding is a gain. One that breaks or much stretches a bond of the slab counts as reacted, and is used only where no other was found, or where most clusters react. A cluster is heaped if an atom sits on top of others, or stands over 1.2 Å above one and clearly further from the slab, so an upright one counts. Any other is called flat, and can be tilted, puckered or even three-dimensional. Either may be a saddle. This method missed our own marks against measurements. In r²SCAN+rVV10, dimers' binding on metals had a median error of 47% (0.09 eV; always guessing the measured median gives 34%), too strong in 6 of 14, with the right sign in 10 of 11 changes over 0.1 eV. Lone atoms' binding, nearly all on metals, had a median error of 26% (0.53 eV; always guessing the measured median gives 15%), too strong in 21 of 26, with the right sign in 48 of 62 changes over 0.1 eV. Whether the flat cluster of six is the lower gave the observed wetting in 50 of 59 pairs, and wrongly said 'wets' in 9 and 'does not wet' in 0, while guessing that metals alone are wetted gets 50. No nitride, silica or passivated face was among these. The search can miss a form's lowest cluster, and the slab, its mesh or a sheet's cell can be too small. A search of twice the effort from another seed, on 25 random pairs whose surface mostly stays intact, ended over 0.1 eV lower for 8 of 129 structures and as much higher for 1 (by at most 1.2 eV, or 11% of that one's binding against free atoms). It found 6 forms that the first hadn't, and missed 3. With a denser mesh (and a metal one layer thicker) or a wider sheet, the binding per atom of 12 clusters of four against free atoms moved by at most 0.09 eV (2%). Heaped less flat moved by at most 0.11 eV (10% of its mean size), but for one case whose new search missed the lowest heap, by 2.0 eV."], "members": [{"member": "2 atoms", "note": "A reacted structure lies 0.6 eV lower in r²SCAN+rVV10. In rev-vdW-DF2 its lone adatom is another, from a wider search. Its own record lists doubts.", "r²SCAN+rVV10": 0.06, "PBEsol": -0.45, "rev-vdW-DF2": -0.18, "HSE06+D3(BJ)": 0.42}, {"member": "3 atoms", "note": "Its flat form's atoms differ in height by 1.8 Å, so that form isn't a level layer. In rev-vdW-DF2 its lone adatom is another, from a wider search. Its own record lists doubts.", "r²SCAN+rVV10": 0.52, "rev-vdW-DF2": 0.97}, {"member": "4 atoms", "note": "Its flat form's atoms differ in height by 1.8 Å, so that form isn't a level layer. In rev-vdW-DF2 its lone adatom is another, from a wider search. Its own record lists doubts.", "r²SCAN+rVV10": 1.18, "rev-vdW-DF2": 1.14}], "agreement": {"margin": 0.05, "all methods": {"on_each_member's_sign": {"agree": 2, "disagree": 1}, "on_each_pair's_order": {"agree": 3, "disagree": 0}}, "rev-vdW-DF2 against r²SCAN+rVV10": {"on_each_member's_sign": {"agree": 2, "disagree": 1}, "on_each_pair's_order": {"agree": 3, "disagree": 0}, "mean_difference": 0.0567, "mean_absolute_difference_as_percent_of_the_mean_size": 41.5, "mean_absolute_difference_in_changes_between_members_as_percent_of_their_mean_size": 61.6}}}, {"quantity": "energy per atom over the bulk metal, in eV", "methods_and_checks": ["Slab DFT in our DFT code, on the lowest flat and heaped clusters that a search with learned potentials and DFT found. Each semilocal method relaxed those, and any hybrid's or VASP's values are single points. A positive binding is a gain. One that breaks or much stretches a bond of the slab counts as reacted, and is used only where no other was found, or where most clusters react. A cluster is heaped if an atom sits on top of others, or stands over 1.2 Å above one and clearly further from the slab, so an upright one counts. Any other is called flat, and can be tilted, puckered or even three-dimensional. Either may be a saddle. This method missed our own marks against measurements. In r²SCAN+rVV10, dimers' binding on metals had a median error of 47% (0.09 eV; always guessing the measured median gives 34%), too strong in 6 of 14, with the right sign in 10 of 11 changes over 0.1 eV. Lone atoms' binding, nearly all on metals, had a median error of 26% (0.53 eV; always guessing the measured median gives 15%), too strong in 21 of 26, with the right sign in 48 of 62 changes over 0.1 eV. Whether the flat cluster of six is the lower gave the observed wetting in 50 of 59 pairs, and wrongly said 'wets' in 9 and 'does not wet' in 0, while guessing that metals alone are wetted gets 50. No nitride, silica or passivated face was among these. The search can miss a form's lowest cluster, and the slab, its mesh or a sheet's cell can be too small. A search of twice the effort from another seed, on 25 random pairs whose surface mostly stays intact, ended over 0.1 eV lower for 8 of 129 structures and as much higher for 1 (by at most 1.2 eV, or 11% of that one's binding against free atoms). It found 6 forms that the first hadn't, and missed 3. With a denser mesh (and a metal one layer thicker) or a wider sheet, the binding per atom of 12 clusters of four against free atoms moved by at most 0.09 eV (2%). Heaped less flat moved by at most 0.11 eV (10% of its mean size), but for one case whose new search missed the lowest heap, by 2.0 eV."], "members": [{"member": "2 atoms", "note": "A reacted structure lies 0.6 eV lower in r²SCAN+rVV10. In rev-vdW-DF2 its lone adatom is another, from a wider search. Its own record lists doubts.", "r²SCAN+rVV10": 0.98, "PBEsol": 1.18, "rev-vdW-DF2": 1.26}, {"member": "3 atoms", "note": "Its flat form's atoms differ in height by 1.8 Å, so that form isn't a level layer. In rev-vdW-DF2 its lone adatom is another, from a wider search. Its own record lists doubts.", "r²SCAN+rVV10": 0.82, "rev-vdW-DF2": 0.91}, {"member": "4 atoms", "note": "Its flat form's atoms differ in height by 1.8 Å, so that form isn't a level layer. In rev-vdW-DF2 its lone adatom is another, from a wider search. Its own record lists doubts.", "r²SCAN+rVV10": 0.58, "PBEsol": 0.61, "rev-vdW-DF2": 0.69}, {"member": "6 atoms", "note": "Its flat form's atoms differ in height by 2.0 Å, so that form isn't a level layer. A reacted structure lies 1.1 eV lower in r²SCAN+rVV10. In rev-vdW-DF2 its lone adatom is another, from a wider search. Its own record lists doubts.", "r²SCAN+rVV10": 0.61, "PBEsol": 0.58, "rev-vdW-DF2": 0.66}], "agreement": {"margin": 0.04, "all methods": {"on_each_member's_sign": {"agree": 4, "disagree": 0}, "on_each_pair's_order": {"agree": 5, "disagree": 0, "too_close_to_tell": 1}}, "rev-vdW-DF2 against r²SCAN+rVV10": {"on_each_member's_sign": {"agree": 4, "disagree": 0}, "on_each_pair's_order": {"agree": 5, "disagree": 0, "too_close_to_tell": 1}, "mean_difference": 0.133, "mean_absolute_difference_as_percent_of_the_mean_size": 17.7, "mean_absolute_difference_in_changes_between_members_as_percent_of_their_mean_size": 50.4}, "PBEsol against r²SCAN+rVV10": {"on_each_member's_sign": {"agree": 3, "disagree": 0}, "on_each_pair's_order": {"agree": 2, "disagree": 0, "too_close_to_tell": 1}, "mean_difference": 0.0667, "mean_absolute_difference_as_percent_of_the_mean_size": 12.0, "mean_absolute_difference_in_changes_between_members_as_percent_of_their_mean_size": 57.5}}}, {"quantity": "heaped less flat, for the whole cluster (positive if flat is lower), in eV", "methods_and_checks": ["Slab DFT in our DFT code, on the lowest flat and heaped clusters that a search with learned potentials and DFT found. Each semilocal method relaxed those, and any hybrid's or VASP's values are single points. A positive binding is a gain. One that breaks or much stretches a bond of the slab counts as reacted, and is used only where no other was found, or where most clusters react. A cluster is heaped if an atom sits on top of others, or stands over 1.2 Å above one and clearly further from the slab, so an upright one counts. Any other is called flat, and can be tilted, puckered or even three-dimensional. Either may be a saddle. This method missed our own marks against measurements. In r²SCAN+rVV10, dimers' binding on metals had a median error of 47% (0.09 eV; always guessing the measured median gives 34%), too strong in 6 of 14, with the right sign in 10 of 11 changes over 0.1 eV. Lone atoms' binding, nearly all on metals, had a median error of 26% (0.53 eV; always guessing the measured median gives 15%), too strong in 21 of 26, with the right sign in 48 of 62 changes over 0.1 eV. Whether the flat cluster of six is the lower gave the observed wetting in 50 of 59 pairs, and wrongly said 'wets' in 9 and 'does not wet' in 0, while guessing that metals alone are wetted gets 50. No nitride, silica or passivated face was among these. The search can miss a form's lowest cluster, and the slab, its mesh or a sheet's cell can be too small. A search of twice the effort from another seed, on 25 random pairs whose surface mostly stays intact, ended over 0.1 eV lower for 8 of 129 structures and as much higher for 1 (by at most 1.2 eV, or 11% of that one's binding against free atoms). It found 6 forms that the first hadn't, and missed 3. With a denser mesh (and a metal one layer thicker) or a wider sheet, the binding per atom of 12 clusters of four against free atoms moved by at most 0.09 eV (2%). Heaped less flat moved by at most 0.11 eV (10% of its mean size), but for one case whose new search missed the lowest heap, by 2.0 eV."], "members": [{"member": "4 atoms", "note": "Its flat form's atoms differ in height by 1.8 Å, so that form isn't a level layer. In rev-vdW-DF2 its lone adatom is another, from a wider search. Its own record lists doubts.", "r²SCAN+rVV10": 1.73, "HSE06+D3(BJ)": 1.95}, {"member": "6 atoms", "note": "Its flat form's atoms differ in height by 2.0 Å, so that form isn't a level layer. A reacted structure lies 1.1 eV lower in r²SCAN+rVV10. In rev-vdW-DF2 its lone adatom is another, from a wider search. Its own record lists doubts.", "r²SCAN+rVV10": 0.27, "PBEsol": 0.26, "rev-vdW-DF2": 0.24, "HSE06+D3(BJ)": 0.25}], "agreement": {"margin": 0.05, "all methods": {"on_each_member's_sign": {"agree": 2, "disagree": 0}, "on_each_pair's_order": {"agree": 1, "disagree": 0}}, "HSE06+D3(BJ) against r²SCAN+rVV10": {"on_each_member's_sign": {"agree": 2, "disagree": 0}, "on_each_pair's_order": {"agree": 1, "disagree": 0}, "mean_difference": 0.1, "mean_absolute_difference_as_percent_of_the_mean_size": 12.0, "mean_absolute_difference_in_changes_between_members_as_percent_of_their_mean_size": 16.4}}}]}